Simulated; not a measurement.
{"series": "Local modes of O_i–O_i(+1) across hosts", "what_changes": "the host", "about": "These values are gathered from the members' own records, and the series may have further members that aren't given here. A pair of members is compared in the methods that have both. The methods disagree on it if two put it in opposite orders, each by more than any stated margin, and it's otherwise too close to tell if one is within that margin. Signs are counted likewise. A percentage is null where the mean size is within the margin. Agreement between methods doesn't show that they're right.", "quantities": [{"quantity": "the harmonic wavenumber of the highest local vibrational mode of the defect's light atoms and their neighbours, in cm⁻¹", "methods_and_checks": ["Plane-wave PAW DFT in VASP, by finite displacements, in cells of 64 to 224 sites. Each method relaxes the defect itself, on one fixed lattice. A mode counts as local only outside the host's phonon bands, so a defect with none may still vibrate faster than one whose mode lies in a gap between them. Another method's value is for the mode that is highest in r²SCAN, though it may not be that method's own highest. It's r²SCAN's value times their ratio, which may be from a smaller cell or fewer k-points. A small v is a vacancy. For modes of heavier atoms, r²SCAN passed a check against 45 measured lines in semiconductors, with none in an oxide. It found no mode for one. Its harmonic values of the rest were 2.0% off on average and 9% at worst, and its changes between defects in one host were 8% off, with the right sign in 269 of the 270 that were over 3%. HSE06 was about 2% off, and PBEsol and RPBE 3 to 4% too low."], "members": [{"member": "monoclinic HfO₂", "note": "In r²SCAN it lies 14% above the host's phonon bands. The light atom with the largest share is O (25%), which is nearest to O at 1.48 Å and Hf at 2.12 Å.", "r²SCAN": 933.0, "HSE06": 1063.0, "PBEsol": 917.0, "RPBE": 889.0}, {"member": "monoclinic ZrO₂", "note": "In r²SCAN it lies 17% above the host's phonon bands. The light atom with the largest share is O (42%), which is nearest to O at 1.39 Å and Zr at 2.22 Å.", "r²SCAN": 946.0, "HSE06": 1076.0, "PBEsol": 933.0, "RPBE": 901.0}, {"member": "α-quartz SiO₂", "note": "In r²SCAN it lies 39% above the host's phonon bands. The light atom with the largest share is O (50%), which is nearest to O at 1.16 Å.", "r²SCAN": 1708.0, "HSE06": 1881.0, "PBEsol": 1666.0, "RPBE": 1633.0}], "agreement": {"margin": 10.0, "all methods": {"on_each_member's_sign": {"agree": 3, "disagree": 0}, "on_each_pair's_order": {"agree": 3, "disagree": 0}}, "HSE06 against r²SCAN": {"on_each_member's_sign": {"agree": 3, "disagree": 0}, "on_each_pair's_order": {"agree": 3, "disagree": 0}, "mean_difference": 144.0, "mean_absolute_difference_as_percent_of_the_mean_size": 12.1, "mean_absolute_difference_in_changes_between_members_as_percent_of_their_mean_size": 5.5}, "PBEsol against r²SCAN": {"on_each_member's_sign": {"agree": 3, "disagree": 0}, "on_each_pair's_order": {"agree": 3, "disagree": 0}, "mean_difference": -23.7, "mean_absolute_difference_as_percent_of_the_mean_size": 2.0, "mean_absolute_difference_in_changes_between_members_as_percent_of_their_mean_size": 3.7}, "RPBE against r²SCAN": {"on_each_member's_sign": {"agree": 3, "disagree": 0}, "on_each_pair's_order": {"agree": 3, "disagree": 0}, "mean_difference": -54.7, "mean_absolute_difference_as_percent_of_the_mean_size": 4.6, "mean_absolute_difference_in_changes_between_members_as_percent_of_their_mean_size": 4.0}}}]}